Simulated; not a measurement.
{"formula": "TiAu6Al2", "space_group": "Fmmm", "property": "Bader charges", "method": {"name": "r²SCAN, with Bader's analysis of the density", "program": "our DFT code", "known_error": "In our tests on over 100 crystals, our DFT code's and VASP's mean charges of an element differed by 0.01 e in the median, and by about 0.3 e at most, in perchlorates, where our DFT code's match a calculation with all the electrons."}, "notes": ["A Bader charge is not an oxidation state: in a salt it's usually smaller, and in an alloy it also counts how the atoms share the space.", "Our own script averages the atoms' charges, and gives any maximum of the density on a bond between two like atoms of a non-metal or metalloid to those atoms.", "Electrons between the atoms, as in an electride, count as an atom's unless the density has a maximum there.", "The values leave out spin–orbit coupling."], "structure": {"cell": {"a": 4.76, "b": 8.613, "c": 14.506}, "sites": [["Ti", "4a", 0, 0, 0], ["Au", "8h", 0, 0.3364, 0], ["Au", "16m", 0, 0.1586, 0.1686], ["Al", "8i", 0, 0, 0.3383]], "relaxed_in": "r²SCAN", "starting_structure": "a guess, made by putting other elements into another crystal's structure, and relaxing or resizing it with learned potentials"}, "values": {"mean_charges_e": {"Ti": 1.61, "Au": -0.9, "Al": 1.9}, "mean_basin_volumes_Å3": {"Ti": 9.7, "Au": 20.9, "Al": 6.9}}, "ground_state": {"method": "r²SCAN", "program": "our DFT code", "energy_above_hull_meV_per_atom": 8, "magnetic_order": "none"}, "run_times": {"this_property": ["Our DFT code, r²SCAN single point with Bader charges (9 atoms, 648 k-points): 36 s on 4 vCPUs (AMD EPYC)."]}}